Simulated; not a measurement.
{"property": "local vibrational modes of a defect", "host": "wurtzite AlN", "formula": "AlN", "defect": "Li on a site of Al paired with Si on a site of Al", "symbol": "Li_Al–Si_Al", "charge": "0", "space_group_of_the_host": "P6_3mc", "series": ["Local modes of Si on a site of Al paired with another defect, in wurtzite AlN", "Local modes of Li_Al–Si_Al in wurtzite AlN, by charge", "Local modes of Li_Al–Si_Al(0) across hosts"], "method": "Every value is calculated by DFT, and not measured, in the plane-wave PAW program VASP 6.6.1, and is in the meta-GGA r²SCAN unless it's under another method's name. The cell has 72 sites, on the lattice of r²SCAN in our DFT code, with one mean-value k-point, a cutoff of 500 eV and the PAW files Al, Li_sv_GW, N_GW_new and Si. Each run began with a rough one in PBEsol. The form and spin that it starts from were the lowest at this charge in HSE06, in a search of many sites, shapes and spins in our DFT code, on an earlier build, in which this charge is stable for some Fermi levels. That leaves out states whose carrier spreads into the host's bands. Such a search misses a lower form in about 4% of cases. r²SCAN relaxed that start, and moved each light atom (Si#2 and Li#1) by ±0.02 Å along three axes. The other force constants began as the perfect supercell's in r²SCAN, with guessed springs for new bonds. Those that a local mode needs were then calculated, by further moves along it, until at least 95% of it lay along calculated moves. That analysis is by our own code. To compare methods, the screened hybrid HSE06 and the GGAs PBEsol and RPBE were each set to relax the defect in that cell, and to move it there along the highest of those modes, up to three (only the highest of a degenerate set), allowing for a small change in their shape. All keep that one lattice. Each method's own would change its values. There is no dispersion term, spin–orbit coupling, temperature or zero-point expansion of the lattice.", "lab_check": "For modes of heavier atoms, r²SCAN passed a check against 45 measured lines in semiconductors, with none in an oxide. It found no mode for one. Its harmonic values of the rest were 2.0% off on average and 9% at worst, and its changes between defects in one host were 8% off, with the right sign in 269 of the 270 that were over 3%. HSE06 was about 2% off, and PBEsol and RPBE 3 to 4% too low. Over both H and heavier atoms, 45 isotope shifts were 4.6% off. Most of the measured lines were read in abstracts, reviews and tables, and no mode in a gap of the host's bands was among them.", "known_error": "In 95 defects in oxides, nitrides and other crystals with wide gaps, a cell of about twice this size changed local modes by 0.5% on average and 2.6% at most, but for one that relaxed otherwise. A 2×2×2 k-mesh changed those of about 120 defects by 0.2% on average and 3% at most. Harder PAW files at 950 eV changed 115 defects' modes by 0.5% on average and 7% at most. Moving every atom changed three defects' by at most 0.2%. A mode near a band's edge can count as local in one cell and not in another, and one can be missed if it's weakly localised, above all in a gap, or if it lies mostly on a displaced neighbour. Under 1,000 cm⁻¹ HSE06's values, which come from its forces, are now and then rough. ", "definitions": "A local mode here lies outside the perfect crystal's phonon bands (over 1% above their top, or in a gap and 2.5% clear of them), and has at least 30% of its kinetic energy on the light atoms and their neighbours. The defect's other atoms may have modes of their own, which are given apart, and only where they were calculated and lie over 2% above the bands. The point group is that of the atoms within about 3 Å of the defect, to 0.05 Å. Modes that it makes degenerate are given as one, at their mean, since the cell's shape and its k-points can split them, and can lower the point group too. Wavenumbers are harmonic unless they're called anharmonic, and are for each element's commonest isotope. Whether a mode shows in infrared absorption or Raman scattering isn't calculated. A light atom's force constants and own wavenumbers are with every other atom held, along its three principal axes, and aren't lines of a spectrum. Its quartiles are those of the wavenumbers among which its kinetic energy along that axis is shared once all atoms move. Inside the host's bands these are rough, since they rest mostly on the perfect crystal's force constants, and are no sharp lines. A small v is a vacancy.", "structure_in_r²SCAN": {"shape": "One Li lies on a 4-fold site of Al, with 4 N at 1.95 to 2.30 Å. One Si lies on a 4-fold site of Al, with 4 N at 1.71 to 1.80 Å. Those two atoms are 3.10 Å apart.", "point_group": "C1", "atoms_Å": {"Li#1": "0.000 0.000 0.000", "Si#2": "1.575 -2.669 0.189", "N#3": "1.673 -1.059 -0.389", "N#4": "0.108 -3.526 -0.363", "N#5": "3.029 -3.560 -0.361", "N#6": "1.562 -2.690 1.984", "N#7": "-1.655 -0.942 -0.413", "N#8": "0.005 1.926 -0.404", "N#9": "-0.004 0.013 2.298", "Al#10": "-1.554 -0.884 -2.258"}, "largest_force_left_eV/Å": 0.008}, "electrons_in_r²SCAN": {"net_spin_μB": 1, "moments_in_the_atoms'_spheres_μB": {"N#7": 0.05, "N#8": 0.06, "N#9": 0.49}, "least_gap_within_one_spin_at_the_k_point_eV": 0.61, "energies_of_other_net_spins_above_it_unrelaxed_eV": {"3 μB": 5.5}}, "top_of_the_host's_phonon_bands_in_r²SCAN": "898 cm⁻¹, from the force constants of a perfect cell of 160 sites. Those lack the long-range field of the longest longitudinal optical waves, which may lie higher, or in a gap. Without that field a gap among the optical bands can also close, and a mode in it then isn't listed.", "local_modes": [{"r²SCAN_wavenumber_cm⁻¹": 921, "degeneracy": 1, "lies": "3% above the host's phonon bands, but so near them that the longest longitudinal optical waves, which the cell lacks, may reach it", "motion": "It mainly stretches N#3–Si#2.", "shares_of_its_kinetic_energy": {"N#3": 0.59, "Si#2": 0.2}, "moves_for_a_longest_of_1": {"Li#1": "-0.02 -0.05 0.02", "Si#2": "-0.05 -0.38 0.13", "N#3": "0.19 0.92 -0.34", "N#5": "0.07 0.01 -0.03", "N#6": "0.01 0.06 0.04", "N#7": "-0.04 0.12 -0.03", "N#8": "0.14 -0.06 -0.04"}, "changes_of_bonds_with_those_moves": {"Si#2–N#3": 1.4, "Si#2–N#4": -0.16, "Li#1–N#3": -0.27}, "isotopes_in_r²SCAN": [{"change": "³⁰Si in place of ²⁸Si at Si#2", "wavenumber_cm⁻¹": 915, "shift_cm⁻¹": -5.7}, {"change": "¹⁵N in place of ¹⁴N at N#3", "no_value": "It then mixes with other modes, or no longer counts as local."}], "by_method_cm⁻¹": {"r²SCAN": 921, "HSE06": 927, "PBEsol": 906, "RPBE": 909}, "methods'_range_as_%_of_their_mean": 2.2}, {"r²SCAN_wavenumber_cm⁻¹": 602, "degeneracy": 1, "lies": "in the gap between the host's phonon bands, from 577 to 623 cm⁻¹", "motion": "It mainly stretches N#7–Li#1.", "shares_of_its_kinetic_energy": {"N#7": 0.28, "Li#1": 0.27, "Al#10": 0.08, "N#8": 0.06}, "moves_for_a_longest_of_1": {"Li#1": "0.68 0.73 0.03", "N#3": "-0.02 0.03 0.06", "N#4": "-0.07 0.11 -0.05", "N#6": "0.06 -0.06 0.03", "N#7": "-0.52 -0.29 -0.40", "N#8": "0.01 -0.27 0.18", "Al#10": "0.07 0.06 0.27"}, "changes_of_bonds_with_those_moves": {"Li#1–N#7": 1.6, "Li#1–N#8": -1.01, "Li#1–N#3": -0.22}, "direction_of_Li#1's_move": "88° from the c axis", "isotopes_in_r²SCAN": [{"change": "⁶Li in place of ⁷Li at Li#1", "no_value": "It then mixes with other modes, or no longer counts as local."}, {"change": "¹⁵N in place of ¹⁴N at N#7", "wavenumber_cm⁻¹": 598, "shift_cm⁻¹": -4.8}], "by_method_cm⁻¹": {"r²SCAN": 602, "HSE06": 608, "PBEsol": 581, "RPBE": 595}, "methods'_range_as_%_of_their_mean": 4.4}], "light_atoms_in_r²SCAN": [{"atom": "Si#2", "neighbours_Å": {"N#3": 1.713, "N#4": 1.787, "N#5": 1.792, "N#6": 1.795}, "principal_axes": [{"axis": "-0.17 -0.94 0.30", "force_constant_eV/Å²": 37.4, "own_wavenumber_cm⁻¹": 603, "quartiles_cm⁻¹": [350, 470, 780]}, {"axis": "0.87 0.01 0.50", "force_constant_eV/Å²": 29.4, "own_wavenumber_cm⁻¹": 535, "quartiles_cm⁻¹": [310, 470, 700]}, {"axis": "-0.47 0.34 0.82", "force_constant_eV/Å²": 28.1, "own_wavenumber_cm⁻¹": 523, "quartiles_cm⁻¹": [290, 460, 690]}]}, {"atom": "Li#1", "neighbours_Å": {"N#7": 1.948, "N#8": 1.968, "N#3": 2.018, "N#9": 2.298}, "principal_axes": [{"axis": "-0.67 -0.74 -0.02", "force_constant_eV/Å²": 6.98, "own_wavenumber_cm⁻¹": 520, "quartiles_cm⁻¹": [460, 530, 600]}, {"axis": "-0.74 0.67 -0.01", "force_constant_eV/Å²": 6.24, "own_wavenumber_cm⁻¹": 492, "quartiles_cm⁻¹": [440, 520, 540]}, {"axis": "-0.02 0.00 1.00", "force_constant_eV/Å²": 3.13, "own_wavenumber_cm⁻¹": 349, "quartiles_cm⁻¹": [290, 330, 370]}]}], "bonds_by_method_Å": {"Si#2–N#3": {"r²SCAN": 1.713, "HSE06": 1.712, "PBEsol": 1.717, "RPBE": 1.718}, "mean from Li#1 to N#7, N#8 and N#3": {"r²SCAN": 1.978, "HSE06": 1.97, "PBEsol": 1.985, "RPBE": 1.977}}, "host_crystal": {"primitive_cell_Å": ["3.1071 0.0000 0.0000", "-1.5536 2.6908 0.0000", "0.0000 0.0000 4.9789"], "supercell_matrices": {"72 sites": [[-3, -1, -1], [3, 1, -1], [0, -3, 1]]}}, "run_times": ["r²SCAN relaxation, force constants and local modes, in VASP, in the small cell (72 atoms): 3,355 s on 16 vCPUs (AMD EPYC).", "HSE06 relaxation and displacements, in VASP, in the small cell (72 atoms): 1,344 s on 32 vCPUs (Intel Xeon).", "PBEsol relaxation and displacements, in VASP, in the small cell (72 atoms): 543 s on 16 vCPUs (AMD EPYC).", "RPBE relaxation and displacements, in VASP, in the small cell (72 atoms): 474 s on 16 vCPUs (AMD EPYC).", "r²SCAN single point at another spin, in VASP, in the small cell (72 atoms): 175 s on 16 vCPUs (Intel Xeon)."]}